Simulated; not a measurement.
{"formula": "YHf2Sn", "space_group": "Cmcm", "property": "Bader charges", "method": {"name": "r²SCAN, with Bader's analysis of the density", "program": "our DFT code", "known_error": "In our tests on over 100 crystals, our DFT code's and VASP's mean charges of an element differed by 0.01 e in the median, and by about 0.3 e at most, in perchlorates, where our DFT code's match a calculation with all the electrons."}, "notes": ["A Bader charge is not an oxidation state: in a salt it's usually smaller, and in an alloy it also counts how the atoms share the space.", "Our own script averages the atoms' charges, and gives any maximum of the density on a bond between two like atoms of a non-metal or metalloid to those atoms.", "Electrons between the atoms, as in an electride, count as an atom's unless the density has a maximum there.", "The values leave out spin–orbit coupling."], "caution": "Some of these results are doubtful; see the notes after them.", "values": {"mean_charges_e": {"Y": 1.59, "Hf": null, "Sn": -2.1}, "mean_basin_volumes_Å3": {"Y": 18.2, "Hf": 20.9, "Sn": 39.7}, "electrons_outside_the_atoms_per_formula_unit": null}, "structure": {"cell": {"a": 4.369, "b": 21.06, "c": 4.383}, "sites": [["Y", "4c", 0, 0.1894, 0.25], ["Hf", "4c", 0, 0.5501, 0.25], ["Hf", "4c", 0, 0.9484, 0.25], ["Sn", "4c", 0, 0.3414, 0.25]], "relaxed_in": "r²SCAN", "starting_structure": "a guess, made by putting other elements into another crystal's structure, and relaxing or resizing it with learned potentials"}, "ground_state": {"method": "r²SCAN", "program": "our DFT code", "energy_above_hull_meV_per_atom": 0, "magnetic_order": "ferromagnetic", "kind_of_order_is_decided_in_this_method": false}, "notes_on_the_results": {"notes": ["The density has maxima away from the nuclei, whose 0.24 electrons per formula unit belong to no atom.", "Some are so faint that a small change of the density could remove them. Hf has +0.37 e with them and about +0.26 without, so its charge is not settled.", "The remaining notes are on the crystal's structure and ground state.", "The magnetic order is undecided, since the lowest states are too close to rank with confidence. DFT often gives a metal weak moments that the real one lacks, so this one's may not be real."]}, "run_times": {"this_property": ["Our DFT code, r²SCAN single point with Bader charges (8 atoms, 480 k-points, spin-polarised): 58 s on 16 vCPUs (AMD EPYC)."]}}